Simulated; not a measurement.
{"series": "Adsorption of water and the alcohols, ROH, on Si(100)-(2×1), with one F on each dimer atom", "what_changes": "the group R", "about": "These values are gathered from the members' own records, and the series may have further members that aren't given here. A pair of members is compared in the methods that have both. The methods disagree on it if two put it in opposite orders, each by more than any stated margin, and it's otherwise too close to tell if one is within that margin. Signs are counted likewise. A percentage is null where the mean size is within the margin. Agreement between methods doesn't show that they're right.", "quantities": [{"quantity": "adsorption energy, in eV", "methods_and_checks": ["Plane-wave PAW DFT, with one adsorbate in a periodic slab's cell. A learned potential proposed the poses, r²SCAN+rVV10 relaxed the best, and the other functionals took its lowest structure, which they relaxed again on metals and left as it was elsewhere, so another form may be lower in them. Each value is for the lowest structure found in which the adsorbate stays whole, counted from the clean slab and the free adsorbate, and is negative for binding. A member that reacted in every start, or in effect in its lowest structure, is missing. Reactions weren't searched for and no barrier was calculated, so a member with no remark on a lower product may be only metastable too. Members can also differ in their cell, as each one's coverage shows, and unlike surfaces in their slab's thickness and in how fully they're ended."], "members": [{"member": "H2O", "note": "0.8 per nm²; hydrogen-bonded; its class is unchecked against measurements", "r²SCAN+rVV10": -0.6, "rev-vdW-DF2": -0.52, "RPBE-D3": -0.44, "HSE06-D3": -0.52, "ωB97M-V": -0.62}, {"member": "MeOH", "note": "0.8 per nm²; no bond to the surface; its class is unchecked against measurements", "r²SCAN+rVV10": -0.59, "rev-vdW-DF2": -0.49, "RPBE-D3": -0.4, "HSE06-D3": -0.47, "ωB97M-V": -0.6}, {"member": "EtOH", "note": "0.8 per nm²; no bond to the surface; its class is unchecked against measurements", "r²SCAN+rVV10": -0.64, "rev-vdW-DF2": -0.54, "RPBE-D3": -0.45, "HSE06-D3": -0.52, "ωB97M-V": -0.66}, {"member": "iPrOH", "note": "0.8 per nm²; no bond to the surface; its class is unchecked against measurements", "r²SCAN+rVV10": -0.67, "rev-vdW-DF2": -0.56, "RPBE-D3": -0.48, "HSE06-D3": -0.55, "ωB97M-V": -0.7}], "agreement": {"margin": 0.05, "all methods": {"on_each_member's_sign": {"agree": 4, "disagree": 0}, "on_each_pair's_order": {"agree": 1, "disagree": 0, "too_close_to_tell": 5}}, "rev-vdW-DF2 against r²SCAN+rVV10": {"on_each_member's_sign": {"agree": 4, "disagree": 0}, "on_each_pair's_order": {"agree": 1, "disagree": 0, "too_close_to_tell": 5}, "mean_difference": 0.0975, "mean_absolute_difference_as_percent_of_the_mean_size": 15.6, "mean_absolute_difference_in_changes_between_members_as_percent_of_their_mean_size": null}, "RPBE-D3 against r²SCAN+rVV10": {"on_each_member's_sign": {"agree": 4, "disagree": 0}, "on_each_pair's_order": {"agree": 1, "disagree": 0, "too_close_to_tell": 5}, "mean_difference": 0.182, "mean_absolute_difference_as_percent_of_the_mean_size": 29.2, "mean_absolute_difference_in_changes_between_members_as_percent_of_their_mean_size": null}, "HSE06-D3 against r²SCAN+rVV10": {"on_each_member's_sign": {"agree": 4, "disagree": 0}, "on_each_pair's_order": {"agree": 1, "disagree": 0, "too_close_to_tell": 5}, "mean_difference": 0.11, "mean_absolute_difference_as_percent_of_the_mean_size": 17.6, "mean_absolute_difference_in_changes_between_members_as_percent_of_their_mean_size": null}, "ωB97M-V against r²SCAN+rVV10": {"on_each_member's_sign": {"agree": 4, "disagree": 0}, "on_each_pair's_order": {"agree": 2, "disagree": 0, "too_close_to_tell": 4}, "mean_difference": -0.02, "mean_absolute_difference_as_percent_of_the_mean_size": 3.2, "mean_absolute_difference_in_changes_between_members_as_percent_of_their_mean_size": null}}}]}